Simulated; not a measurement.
{"subject": "a clean grain boundary", "material": "CoSi (B20)", "boundary": "Σ19 (331) twin boundary", "method": "Plane-wave PAW DFT in our DFT code, at 0 K, without vibrations or spin–orbit coupling, with r²SCAN from a ferromagnetic start, as it made the boundary magnetic. The cell is a periodic bicrystal of 192 atoms, with two equivalent boundaries about 12 Å apart. r²SCAN relaxed its atoms (to 0.01 eV/Å, from a shaken start in place of the program's test for saddles) and its third vector, with the other two held at r²SCAN's bulk lattice. The boundary's energy is the bicrystal's excess over the perfect crystal, on the same k-points in the plane. The work of separation is the energy to part one boundary into two faces in the same repeat, so it has no plastic work and no larger reconstruction. The faces are as the cut leaves them, and may keep part of the boundary. They may also be rough, or rebuild within that repeat as they relax. r²SCAN relaxed the faces on a coarser mesh, and their energy is on the bicrystal's. The values in PBEsol and RPBE are single points on r²SCAN's structures, scaled evenly to each method's own bulk volume. The bicrystal's mesh has 42 k-points, a Gaussian smearing of 0.15 eV is extrapolated to none, and the smooth cutoff's middle is 510 eV in r²SCAN, 450 eV in PBEsol and 450 eV in RPBE. The search for lower electronic states was on for these energies.", "search": "Potentials only proposed the structures. 3,438 trials, many with annealing, varied the grains' slide and the boundary's number of atoms, in one coincidence cell alone, at the crystal's own composition. Most ran on the learned potential NEP89, and the learned potential PET-MAD ranked the best. The first two searches, which were independent, ended on the same energy. r²SCAN relaxed 3 candidates, and this is the lowest that ended soundly, or the simplest within 0.003 J/m² plus 0.7% of it. The cut is the weakest that the potential found in 403 trials. It tried flat and wavy cuts, and others from annealing which side each atom goes to, on a fitted count of broken bonds.", "lab_check": "Our energies of conducting compounds' boundaries have no lab check, as we found no usable measurement.", "our_tests": "These are of samples from all our crystals. Of 62 boundaries searched again, about three times as long and from other seeds, 4 fell by 3 to 5% in energy and no other by over 1%. In 30, grains 1.7 times as thick changed the energy by 1.3% on average (at most 6.5%), and the excess volume by 0.03 Å (10% of its mean). Relaxing 13 again, with no symmetry and the program's own tolerances and test for saddles, left 12 within 0.5%, while one grain of the other transformed. On six, VASP's r²SCAN was within 3% of our DFT code's in the work of separation, and in the energy within 4%, or 0.003 J/m² for a twin of 0.02.", "doubts": ["Its work of separation is an upper bound, as a larger repeat or a further search may find a weaker cut.", "Some of these results are doubtful; see the notes after them."], "geometry": {"relation": "The upper grain is the lower one turned by 180° about the boundary's normal.", "disorientation_deg": 73.2, "lower_grain's_directions": {"x": "[1-10]", "y": "[11-6]"}, "r²SCAN_lattice_constants_A": [4.382, 4.382, 4.382], "in_series": ["twins by 180° on planes through [1-10], at 153.5° (twice the plane's angle to (001))"]}, "boundary_energy_J_m2": {"r²SCAN": 1.601, "PBEsol": 1.634, "RPBE": 1.413}, "work_of_separation_J_m2": {"r²SCAN": 3.1, "PBEsol": 3.85, "RPBE": 2.75}, "agreement": "The methods agree on the sign of the boundary's energy, and span 14% of r²SCAN's value. The methods agree on the sign of the work of separation, and span 35% of r²SCAN's value.", "r²SCAN_plain_faces": {"about": "r²SCAN relaxed the perfect crystal's slab, 14 Å thick or more and in its smallest repeat, at the flat cut on this plane that the potential found weakest. Where the grains' planes differ, it's the mean of their two slabs. The work to those faces is the work of that cleaving less the boundary's energy.", "work_of_cleaving_the_perfect_crystal_J_m2": 4.74, "work_of_separation_to_those_faces_J_m2": 3.14}, "r²SCAN_form": {"about": "A bond joins unlike atoms within 2.99 Å, so any between like atoms go uncounted. An atom is disturbed if its nearest shells, of twelve or more atoms, lie, as a root mean square, over a tenth of the shortest bond from their places in either grain. A hole's radius is the distance from its middle to the nearest nucleus. Counts are for one boundary.", "excess_volume_A3_per_A2": 0.33, "repeat_in_coincidence_cells": 1, "repeat's_area_A2": 83.7, "the_boundary's_plane_is": "no mirror or glide plane", "disturbed_atoms_per_nm2": 40.6, "net_bonds_missing_per_nm2": 13.1, "bonds_cut_in_separation_per_nm2": 28.7, "shortest_distances_A": {"bicrystal": {"Co–Co": 2.46, "Co–Si": 2.13, "Si–Si": 2.33}, "bulk": {"Co–Co": 2.7, "Co–Si": 2.29, "Si–Si": 2.71}}, "roomiest_hole's_radius_A": {"bicrystal": 1.98, "bulk": 1.79}}, "r²SCAN_sites": {"about": "The 12 most disturbed of the boundary's unlike sites, and then the bulk's.", "columns": ["element", "height_over_the_boundary_A", "in_each_repeat", "bonds", "shortest_bond_A", "mean_bond_A", "voronoi_volume_A3", "bader_charge_e", "moment_muB"], "rows": [["Co", -0.12, 1, 6, 2.3, 2.44, 11.9, -0.28, -0.85], ["Co", 0.78, 1, 7, 2.3, 2.41, 11.0, -0.45, 0.49], ["Si", 0.4, 1, 5, 2.13, 2.22, 10.4, 0.63, -0.01], ["Si", -0.49, 1, 6, 2.25, 2.32, 11.0, 0.52, 0.01], ["Co", -0.44, 1, 7, 2.29, 2.38, 11.2, -0.5, 0.09], ["Si", 0.8, 1, 6, 2.34, 2.39, 11.5, 0.42, -0.02], ["Si", 1.05, 1, 6, 2.23, 2.34, 11.8, 0.48, -0.01], ["Co", -0.3, 1, 7, 2.29, 2.42, 11.5, -0.24, 0.79], ["Si", 0.82, 1, 6, 2.25, 2.33, 10.6, 0.45, -0.01], ["Co", -0.37, 1, 6, 2.25, 2.31, 11.2, -0.49, 0.06], ["Co", -1.11, 1, 6, 2.23, 2.32, 11.2, -0.56, -0.01], ["Co", 1.88, 1, 6, 2.24, 2.31, 10.5, -0.65, -0.09], ["Co", "bulk", null, 7, 2.29, 2.35, 10.5, -0.53, 0.0], ["Si", "bulk", null, 7, 2.29, 2.35, 10.6, 0.53, 0.0]]}, "r²SCAN_other_forms": [{"repeat_in_coincidence_cells": 1, "boundary_energy_J_m2": 1.619, "excess_volume_A3_per_A2": 0.23}, {"repeat_in_coincidence_cells": 1, "boundary_energy_J_m2": 1.644, "excess_volume_A3_per_A2": 0.33}], "r²SCAN_structure": {"about": "The relaxed bicrystal, in Cartesian Å. One boundary lies at z = 12.40, and the other at about 0.", "cell": [[6.198, 0.0, 0.0], [3.099, 13.507, 0.0], [0.0, 0.0, 24.794]], "atoms": ["Si 7.63 7.44 0.40", "Co 3.06 11.20 0.78", "Si 5.48 0.01 0.80", "Si 3.91 2.09 0.82", "Si 1.44 3.01 0.84", "Co 3.27 4.38 0.90", "Co 5.46 7.61 0.93", "Si 4.93 9.85 1.05", "Co 7.10 5.42 1.18", "Si 7.14 11.42 1.78", "Co 3.08 6.93 1.79", "Co 5.52 3.41 1.84", "Co 3.40 0.11 1.88", "Si 2.44 9.28 1.90", "Si 4.54 12.52 1.95", "Si 4.95 5.61 2.05", "Co 0.88 1.25 2.20", "Si 7.05 7.17 2.75", "Co 6.44 9.44 2.75", "Co 3.12 2.65 2.85", "Si 2.44 4.97 2.88", "Co 8.66 12.65 3.00", "Si 4.58 8.13 3.08", "Si 4.98 1.37 3.13", "Co 4.03 10.50 3.16", "Si 0.90 2.94 3.70", "Co 6.43 5.14 3.78", "Co 6.21 11.90 3.82", "Si 2.44 0.71 3.87", "Co 2.45 8.38 3.99", "Si 4.57 3.88 4.11", "Si 8.09 10.63 4.13", "Co 3.99 6.20 4.22", "Si 4.01 12.18 4.73", "Co 6.19 7.65 4.80", "Co 0.26 0.89 4.82", "Si 5.54 9.96 4.84", "Co 2.44 4.13 5.00", "Si 1.86 6.36 5.11", "Si 7.68 13.12 5.13", "Co 4.00 1.94 5.25", "Si 4.00 7.91 5.74", "Co 6.20 3.39 5.80", "Co 3.36 10.14 5.81", "Si 5.54 5.69 5.87", "Co 5.56 13.36 6.00", "Si 1.87 2.09 6.12", "Si 7.67 8.85 6.12", "Co 7.10 11.17 6.25", "Si 4.00 3.66 6.75", "Co 3.35 5.88 6.82", "Co 3.11 12.62 6.83", "Si 5.55 1.42 6.88", "Co 5.55 9.10 6.97", "Si 4.98 11.33 7.12", "Si 1.47 4.59 7.12", "Co 7.09 6.91 7.24", "Si 7.11 12.89 7.78", "Co 3.09 8.36 7.82", "Co 3.35 1.60 7.84", "Si 2.46 10.67 7.88", "Co 5.54 4.86 8.01", "Si 1.49 0.30 8.14", "Si 4.97 7.08 8.15", "Co 0.89 2.63 8.23", "Si 7.10 8.62 8.76", "Co 3.10 4.09 8.81", "Co 6.47 10.84 8.85", "Si 2.44 6.44 8.87", "Co 5.56 0.56 9.01", "Si 4.59 9.55 9.10", "Si 4.94 2.80 9.13", "Co 4.03 11.86 9.29", "Si 7.04 4.36 9.74", "Si 2.46 2.12 9.87", "Co 6.22 13.34 9.88", "Co 6.38 6.57 9.94", "Co 2.48 9.83 9.99", "Si 4.55 5.30 10.23", "Si 8.08 12.04 10.25", "Co 3.99 7.67 10.29", "Co 6.42 2.30 10.72", "Co 6.12 9.03 10.75", "Si 0.92 0.07 10.76", "Co 2.41 5.54 10.88", "Si 5.64 11.32 10.90", "Si 1.89 7.93 11.24", "Co 3.93 3.39 11.28", "Si 4.58 1.14 11.38", "Si 1.77 3.49 11.91", "Co 3.37 11.58 11.95", "Si 4.04 9.38 11.96", "Co 2.34 1.32 12.02", "Si 5.43 7.16 12.03", "Co 6.09 4.79 12.10", "Co 7.16 12.59 12.28", "Si 1.66 6.07 12.79", "Co 6.24 2.31 13.17", "Si 3.82 13.50 13.20", "Si 5.39 11.42 13.22", "Si 7.86 10.50 13.24", "Co 6.02 9.13 13.30", "Co 3.83 5.90 13.32", "Si 4.37 3.66 13.45", "Co 2.19 8.09 13.58", "Si 2.16 2.08 14.18", "Co 6.22 6.58 14.19", "Co 3.77 10.10 14.24", "Co 5.90 13.40 14.28", "Si 6.85 4.22 14.30", "Si 4.76 0.99 14.35", "Si 4.35 7.90 14.44", "Co 8.41 12.26 14.60", "Si 2.25 6.33 15.14", "Co 2.85 4.07 15.15", "Co 6.18 10.86 15.25", "Si 6.86 8.54 15.28", "Co 0.63 0.85 15.39", "Si 4.72 5.38 15.48", "Si 4.31 12.14 15.52", "Co 5.27 3.00 15.56", "Si 8.40 10.57 16.10", "Co 2.86 8.37 16.17", "Co 3.08 1.60 16.22", "Si 6.86 12.80 16.27", "Co 6.85 5.12 16.38", "Si 4.73 9.63 16.50", "Si 1.21 2.87 16.53", "Co 5.30 7.31 16.61", "Si 5.28 1.32 17.13", "Co 3.11 5.86 17.20", "Co 9.03 12.61 17.22", "Si 3.75 3.55 17.24", "Co 6.85 9.38 17.39", "Si 7.43 7.15 17.51", "Si 1.61 0.39 17.53", "Co 5.29 11.57 17.64", "Si 5.30 5.60 18.13", "Co 3.10 10.12 18.20", "Co 5.93 3.37 18.21", "Si 3.76 7.82 18.26", "Co 3.74 0.15 18.40", "Si 7.43 11.42 18.51", "Si 1.62 4.66 18.51", "Co 2.19 2.33 18.64", "Si 5.29 9.85 19.15", "Co 5.95 7.63 19.22", "Co 6.19 0.89 19.23", "Si 3.74 12.08 19.28", "Co 3.75 4.41 19.36", "Si 4.32 2.17 19.52", "Si 7.83 8.92 19.52", "Co 2.21 6.59 19.64", "Si 2.18 0.62 20.18", "Co 6.20 5.15 20.22", "Co 5.94 11.91 20.23", "Si 6.84 2.83 20.27", "Co 3.76 8.65 20.40", "Si 7.81 13.20 20.54", "Si 4.33 6.43 20.55", "Co 8.41 10.88 20.63", "Si 2.20 4.89 21.16", "Co 6.20 9.42 21.21", "Co 2.82 2.67 21.24", "Si 6.85 7.07 21.26", "Co 3.74 12.95 21.41", "Si 4.71 3.96 21.50", "Si 4.36 10.70 21.53", "Co 5.26 1.65 21.68", "Si 2.26 9.14 22.13", "Si 6.83 11.39 22.27", "Co 3.08 0.16 22.28", "Co 2.91 6.94 22.33", "Co 6.81 3.68 22.39", "Si 4.74 8.21 22.63", "Si 1.21 1.47 22.65", "Co 5.30 5.83 22.69", "Co 2.88 11.21 23.12", "Co 3.17 4.48 23.14", "Si 8.38 13.44 23.16", "Co 6.89 7.97 23.27", "Si 3.66 2.19 23.30", "Si 7.41 5.58 23.63", "Co 5.37 10.12 23.68", "Si 4.72 12.37 23.78", "Si 7.53 10.01 24.31", "Co 5.93 1.93 24.35", "Si 5.26 4.12 24.35", "Co 6.95 12.19 24.42", "Si 3.87 6.35 24.43", "Co 3.20 8.72 24.50", "Co 2.14 0.91 24.67"]}, "notes_on_the_results": {"doubts": ["r²SCAN gives this crystal's boundaries and faces moments that are weaker or absent in our other methods, and which may be its error. ", "On the final mesh the cleaved cell has a force of 0.4 eV/Å left.", "The bicrystal was relaxed, and its form chosen, in an electronic state 0.07 eV above the one whose energy is given.", "In r²SCAN the bicrystal is spin-polarised.", "In r²SCAN, PBEsol and RPBE the cleaved cell is spin-polarised."]}, "run_times": ["search for the boundary's low forms, on the learned potential NEP89 (in LAMMPS) and the learned potential PET-MAD, 4 runs: 2,010 to 2,710 s each on 16 vCPUs (AMD EPYC).", "r²SCAN relaxation of the bulk, in our DFT code (8 atoms): 51 s on 16 vCPUs (AMD EPYC).", "r²SCAN relaxation of one form of the boundary, with single points of it and of the perfect crystal, in our DFT code, 3 runs (192 atoms): 520 to 570 s each on 32 vCPUs (AMD EPYC, Intel Xeon).", "r²SCAN single points of the bicrystal and the perfect crystal, in our DFT code (192 atoms): 6,929 s on 32 vCPUs (AMD EPYC).", "search for the weakest cut, on the learned potential PET-MAD, 2 runs (192 atoms): 162 to 176 s each on 16 vCPUs (AMD EPYC, Intel Xeon).", "r²SCAN relaxation and single point of the cleaved cell, in our DFT code, in which at least one calculation stopped for want of memory, 2 runs (192 atoms): 20,497 to 31,533 s each on 32 vCPUs (Intel Xeon).", "r²SCAN relaxation and single point of the cleaved cell, in our DFT code, 6 runs (112 to 192 atoms): 102 to 1,073 s each on one H100.", "r²SCAN relaxation of one form of the boundary, with single points of it and of the perfect crystal, in our DFT code, 3 runs (192 atoms): 105 to 214 s each on one H100.", "r²SCAN single points of the bicrystal and the perfect crystal, in our DFT code, 3 runs (192 atoms): 220 to 486 s each on one H100.", "search for the weakest cut, by annealing on broken bonds and then on the learned potential PET-MAD (192 atoms): 487 s on 16 vCPUs (AMD EPYC).", "PBEsol relaxation of the bulk, in our DFT code (8 atoms): 31 s on 16 vCPUs (AMD EPYC).", "PBEsol single points of the bicrystal and the perfect crystal, in our DFT code (192 atoms): 58 s on one H100.", "PBEsol single point of the cleaved cell, in our DFT code (192 atoms): 204 s on one H100.", "RPBE relaxation of the bulk, in our DFT code (8 atoms): 30 s on 16 vCPUs (AMD EPYC).", "RPBE single points of the bicrystal and the perfect crystal, in our DFT code (192 atoms): 76 s on one H100.", "RPBE single point of the cleaved cell, in our DFT code (192 atoms): 245 s on one H100.", "search for the perfect crystal's weakest flat cut, on the learned potential PET-MAD (112 atoms): 66 s on 8 vCPUs (AMD EPYC)."]}